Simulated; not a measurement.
{"material": "I-42d ZnCN₂(110) on P2₁/c La₂SiO₅(100)", "family": "junctions of semiconductors and insulators", "design": {"substrate": "La2SiO5", "film": "ZnCN2", "fit": 1}, "method": "One abrupt interface between two stoichiometric slabs in vacuum, at 0 K, with the film strained to the substrate. Indices are on the axes of each space group's standard setting. Each crystal was relaxed beforehand in r²SCAN+rVV10 in VASP. The learned potential PET-MAD ranked its faces and endings, and with D3 chose the arrangement, and but for magnetic metals and some other magnets set the film's thinning and inner displacements and each slab's far face, which DFT holds as they are. r²SCAN+rVV10 in our DFT code (PAW, 480 eV, dipole correction) relaxed up to 6 Å on each side of the interface, and the same atoms of each slab alone, for up to three pairs of endings. The values are those of the pair with the highest work of separation less the cost of its two cuts, which is the potential's less what the bare slabs gain in DFT. Band edges are those of the unstrained bulk crystals in HSE06, plus any spin–orbit shift from r²SCAN in VASP, lined up by the atoms' potentials in each slab's middle, and followed to the interface along any field there.", "check_against_measurements": {"summary": "The valence offsets were compared with published measurements on 103 pairs, whatever face was measured, and the conduction offsets on 40, many of them derived from measured gaps. They were 0.91 and 0.93 eV off (root mean square). Half of the valence offsets were within 0.38 eV, but 19 missed by over 1 eV, and the worst by 3.9 eV. Sorted afterwards, those with a face that is said to be made neutral by a partly filled plane, or with a warning of a field, did no better than predicting no change, and those with a gap of over 6 eV were about 1.2 eV off. The work and the dipole are unchecked. About a fifth of the library was added after this comparison: most of its magnets, ordered alloys and semimetals, every crystal of over 24 atoms, and those with Pr, Nd or a noble gas.", "properties": {"valence offset": {"bar": "missed, with a mean error in a change of 0.92 eV, against a bar of 0.35 and 1.76 for predicting no change", "least_change_taken_as_resolved": "0.95 eV"}, "conduction offset": {"bar": "missed, with a mean error in a change of 0.70 eV, against a bar of 0.35 and 1.42 for predicting no change", "least_change_taken_as_resolved": "0.95 eV"}}}, "known_limit": "Our DFT code often warns that a k-mesh, which is shifted off Γ, lacks the crystal's symmetry. For 107 bulk crystals with that warning, the HSE06 gaps were within 0.1 eV of VASP's. Its effect on the slabs is untested.", "warnings": ["Only those faces of La₂SiO₅ that have small cells were tried, so it may have one of lower energy.", "Nothing tests how far the two crystals would react in time, or whether this interface could be grown. Other faces, endings or oxygen contents can give very different values."], "substrate": {"formula": "La2SiO5", "space_group": "P2_1/c", "lattice_lengths_A": [9.279, 7.502, 7.012], "face": "(100)", "cells_in_the_ending": 1, "outer_planes_before_relaxing": "La₂O₂, O₂ at 0.4 Å, Si₂O₂ at 1.0 Å, O₄ at 2.6 Å", "on_the_relaxed_bare_face": "each element's outermost atom lies at a depth of 0.0 Å for O, 0.1 Å for La and 0.6 Å for Si", "hse06_gap_eV": 6.24, "r2scan_rvv10_gap_without_spin_orbit_coupling_eV": 5.07, "spin_orbit_coupling_included": true, "bare_ionisation_energy_eV": 6.04, "bare_electron_affinity_eV": -0.2}, "film": {"formula": "ZnCN2", "space_group": "I-42d", "lattice_lengths_A": [8.693, 8.693, 5.449], "face": "(110)", "cells_in_the_ending": 1, "outer_planes_before_relaxing": "N, ZnC at 0.5 Å, N₂ at 0.8 Å, ZnC at 1.1 Å", "on_the_relaxed_bare_face": "each element's outermost atom lies at a depth of 0.0 Å for N, 0.3 Å for C and 0.8 Å for Zn", "note": "The lattice lengths are the unstrained crystal's, and the bare levels the strained film's.", "hse06_gap_eV": 4.92, "r2scan_rvv10_gap_without_spin_orbit_coupling_eV": 3.79, "spin_orbit_coupling_included": true, "bare_ionisation_energy_eV": 7.35, "bare_electron_affinity_eV": 2.43}, "fit": "3 cells of ZnCN₂(110) on 2 of La₂SiO₅(100), with [1-1-1] along [001], in 105.2 Å² and 336 atoms; the film is strained by +4.3% and +0.4% in the plane and −2.6% along its normal", "values": {"valence_offset_eV": 0.5, "conduction_offset_eV": -0.82, "work_of_separation_J_per_m2": 0.87, "shortest_distance_across_A": 1.93, "interface_dipole_eV": 1.81, "alignment": "straddling (type I), with the lower conduction edge in ZnCN₂ and the higher valence edge in ZnCN₂"}, "standard_errors": {}, "definitions": {"valence_offset_eV": "The film's valence edge less the substrate's.", "conduction_offset_eV": "The film's conduction edge less the substrate's.", "work_of_separation_J_per_m2": "The energy to part the interface into two relaxed slabs, with the film still strained.", "shortest_distance_across_A": "The shortest distance between an atom of the substrate and one of the film.", "interface_dipole_eV": "How far joining raises the film's levels against the substrate's, from where a common vacuum level puts them."}, "search": ["the learned potential PET-MAD, with D3's dispersion, relaxed 32 placings, and has a work of separation of 0.85 J/m² for this one", "La₂SiO₅ ends, before relaxing and in one cell of its face, in La₂O₂, O₂ at 0.4 Å, Si₂O₂ at 1.0 Å, O₄ at 2.6 Å", "ZnCN₂ ends, before relaxing and in one cell of its face, in N, ZnC at 0.5 Å, N₂ at 0.8 Å, ZnC at 1.1 Å"], "other_endings": [], "bonding": "shortest distance across 1.93 Å (Zn–O, the film's atom first); contacts within 1.17 times their covalent radii and 0.7 Å of both atoms' shortest: Zn–O 2.9 per nm² at 1.93–2.04 Å, N–La 4.8 per nm² at 2.61–3.14 Å, C–La 1.9 per nm² at 2.93–3.28 Å", "structure": {"cell_A": [[7.012, 0.0, 0.0], [0.0, 15.003, 0.0], [0.0, 0.0, 56.0]], "symbols": "O O La La O O Si Si O O O O O O La La La La O O O O O O Si Si O O La La O O O O La La O O Si Si O O O O O O La La La La O O O O O O Si Si O O La La O O O O La La O O Si Si O O O O O O La La La La O O O O O O Si Si O O La La O O O O La La O O Si Si O O O O O O La La La La O O O O O O Si Si O O La La O O O O La La O O Si Si O O O O O O La La La La O O O O O O Si Si O O La La O O O O La La O O Si Si O O O O O O La La La La O O O O O O Si Si O O La La O O N C Zn N N Zn C N N C Zn N N Zn C N N C Zn N N Zn C N N C Zn N N Zn C N N C Zn N N Zn C N N C Zn N N Zn C N N C Zn N N Zn C N N C Zn N N Zn C N N C Zn N N Zn C N N C Zn N N Zn C N N C Zn N N Zn C N N C Zn N N Zn C N N C Zn N N Zn C N N C Zn N N Zn C N N C Zn N N Zn C N N C Zn N N Zn C N N C Zn N N Zn C N N C Zn N N Zn C N", "substrate_atoms": 192, "positions_from_the_learned_potential_A": [[3.19, 2.06, 6.88], [6.69, 1.68, 6.89], [3.08, 4.42, 6.86], [6.58, 6.83, 6.86], [5.38, 4.18, 6.84], [1.88, 7.06, 6.84], [3.0, 0.57, 7.47], [6.5, 3.17, 7.47], [0.81, 4.18, 7.51], [4.32, 7.07, 7.51], [2.75, 0.82, 9.11], [6.26, 2.93, 9.12], [3.13, 4.63, 9.11], [6.64, 6.61, 9.11], [0.79, 4.69, 9.99], [4.3, 6.56, 9.99], [4.02, 2.74, 10.24], [0.52, 1.01, 10.24], [1.76, 2.82, 11.12], [5.26, 0.93, 11.12], [2.02, 6.49, 11.19], [5.53, 4.76, 11.19], [4.12, 3.22, 12.7], [0.61, 0.53, 12.7], [1.83, 6.92, 12.75], [5.33, 4.34, 12.75], [6.6, 3.47, 13.33], [3.09, 0.28, 13.33], [1.92, 2.6, 13.55], [5.43, 1.15, 13.55], [1.59, 5.65, 13.71], [5.09, 5.61, 13.71], [0.29, 1.86, 15.34], [3.79, 1.89, 15.34], [6.96, 4.91, 15.5], [3.46, 6.35, 15.5], [2.29, 4.03, 15.72], [5.79, 7.22, 15.72], [0.05, 0.58, 16.29], [3.55, 3.17, 16.29], [4.77, 4.28, 16.34], [1.26, 6.97, 16.34], [6.86, 0.99, 17.87], [3.36, 2.76, 17.87], [0.12, 4.7, 17.93], [3.62, 6.55, 17.93], [4.86, 4.69, 18.82], [1.36, 6.57, 18.82], [1.06, 2.82, 19.02], [4.57, 0.94, 19.02], [5.81, 2.8, 19.91], [2.3, 0.95, 19.91], [6.07, 6.51, 19.97], [2.57, 4.74, 19.97], [1.16, 3.22, 21.5], [4.66, 0.53, 21.5], [5.88, 6.92, 21.55], [2.37, 4.34, 21.55], [3.64, 3.47, 22.12], [0.13, 0.28, 22.12], [5.97, 2.6, 22.34], [2.47, 1.15, 22.34], [5.64, 5.65, 22.5], [2.13, 5.61, 22.5], [4.34, 1.86, 24.13], [0.83, 1.89, 24.13], [4.0, 4.91, 24.29], [0.5, 6.35, 24.29], [6.34, 4.03, 24.51], [2.83, 7.22, 24.51], [4.1, 0.58, 25.09], [0.59, 3.17, 25.09], [1.8, 4.28, 25.14], [5.31, 6.97, 25.14], [3.92, 1.05, 26.63], [0.38, 2.78, 26.65], [4.15, 4.68, 26.71], [0.69, 6.52, 26.71], [1.91, 4.73, 27.69], [5.42, 6.48, 27.59], [5.11, 2.79, 27.83], [1.59, 0.95, 27.75], [2.79, 2.8, 28.69], [6.34, 0.89, 28.66], [3.29, 6.7, 28.77], [6.66, 4.64, 28.83], [5.13, 3.13, 30.25], [1.66, 0.35, 30.26], [2.89, 6.8, 30.38], [6.41, 4.17, 30.4], [0.54, 3.11, 30.93], [4.21, 0.04, 30.63], [2.87, 2.9, 31.02], [6.38, 0.75, 30.94], [2.65, 5.27, 30.82], [6.12, 5.49, 31.26], [3.19, 9.56, 6.88], [6.69, 9.19, 6.89], [3.08, 11.92, 6.86], [6.58, 14.33, 6.86], [5.38, 11.69, 6.84], [1.88, 14.56, 6.84], [3.0, 8.07, 7.47], [6.5, 10.67, 7.47], [0.81, 11.68, 7.51], [4.32, 14.57, 7.51], [2.75, 8.32, 9.11], [6.26, 10.43, 9.12], [3.13, 12.14, 9.11], [6.64, 14.11, 9.11], [0.79, 12.2, 9.99], [4.3, 14.06, 9.99], [4.02, 10.24, 10.24], [0.52, 8.51, 10.24], [1.76, 10.32, 11.12], [5.26, 8.43, 11.12], [2.02, 13.99, 11.19], [5.53, 12.26, 11.19], [4.12, 10.72, 12.7], [0.61, 8.03, 12.7], [1.83, 14.42, 12.75], [5.33, 11.84, 12.75], [6.6, 10.97, 13.33], [3.09, 7.78, 13.33], [1.92, 10.1, 13.55], [5.43, 8.66, 13.55], [1.59, 13.15, 13.71], [5.09, 13.11, 13.71], [0.29, 9.36, 15.34], [3.79, 9.4, 15.34], [6.96, 12.41, 15.5], [3.46, 13.85, 15.5], [2.29, 11.53, 15.72], [5.79, 14.72, 15.72], [0.05, 8.09, 16.29], [3.55, 10.67, 16.29], [4.77, 11.78, 16.34], [1.26, 14.47, 16.34], [6.86, 8.5, 17.87], [3.36, 10.26, 17.87], [0.12, 12.2, 17.93], [3.62, 14.05, 17.93], [4.86, 12.19, 18.82], [1.36, 14.07, 18.82], [1.06, 10.32, 19.02], [4.57, 8.44, 19.02], [5.81, 10.3, 19.91], [2.3, 8.45, 19.91], [6.07, 14.01, 19.97], [2.57, 12.25, 19.97], [1.16, 10.72, 21.5], [4.66, 8.03, 21.5], [5.88, 14.42, 21.55], [2.37, 11.84, 21.55], [3.64, 10.97, 22.12], [0.13, 7.78, 22.12], [5.97, 10.1, 22.34], [2.47, 8.66, 22.34], [5.64, 13.15, 22.5], [2.13, 13.11, 22.5], [4.34, 9.36, 24.13], [0.83, 9.4, 24.13], [4.0, 12.41, 24.29], [0.5, 13.85, 24.29], [6.34, 11.53, 24.51], [2.83, 14.72, 24.51], [4.1, 8.09, 25.09], [0.59, 10.67, 25.09], [1.8, 11.78, 25.14], [5.31, 14.47, 25.14], [3.9, 8.5, 26.64], [0.38, 10.24, 26.65], [4.17, 12.15, 26.7], [0.62, 14.01, 26.69], [1.88, 12.22, 27.69], [5.38, 14.0, 27.6], [5.1, 10.29, 27.83], [1.63, 8.42, 27.84], [2.82, 10.25, 28.66], [6.28, 8.37, 28.7], [3.07, 14.2, 28.43], [6.57, 12.16, 28.86], [5.11, 10.67, 30.39], [1.57, 7.78, 30.29], [2.9, 14.28, 30.09], [6.42, 11.68, 30.44], [0.53, 10.55, 30.83], [3.96, 7.76, 31.24], [2.82, 10.46, 31.02], [6.38, 8.29, 30.97], [2.59, 12.73, 30.4], [6.34, 13.01, 31.35], [5.35, 10.51, 49.16], [5.49, 11.66, 48.91], [3.89, 13.69, 48.3], [5.6, 12.89, 48.66], [2.14, 12.83, 48.42], [4.97, 8.83, 48.35], [1.94, 11.66, 48.11], [1.67, 10.54, 47.71], [4.81, 9.18, 46.3], [5.56, 10.06, 45.92], [3.62, 0.42, 45.72], [6.36, 10.94, 45.59], [4.04, 13.44, 45.55], [6.01, 12.88, 45.34], [3.22, 12.59, 45.19], [2.44, 11.74, 44.8], [4.08, 8.06, 43.37], [4.17, 9.2, 42.96], [2.48, 11.4, 42.78], [4.24, 10.37, 42.59], [3.07, 0.38, 42.56], [5.98, 11.4, 42.36], [3.0, 14.21, 42.19], [2.92, 13.06, 41.77], [5.98, 11.7, 40.36], [4.39, 7.58, 39.97], [2.49, 12.9, 39.79], [5.19, 8.44, 39.62], [2.85, 10.94, 39.54], [4.83, 10.4, 39.37], [2.06, 10.08, 39.19], [3.64, 14.2, 38.8], [5.13, 10.57, 37.33], [5.35, 11.71, 36.96], [3.72, 13.87, 36.83], [5.5, 12.89, 36.63], [1.98, 12.95, 36.53], [4.89, 8.88, 36.3], [1.82, 11.75, 36.31], [1.61, 10.59, 36.01], [4.77, 9.23, 34.22], [5.54, 10.14, 33.96], [3.61, 0.44, 33.88], [6.36, 11.03, 33.76], [4.09, 13.58, 33.54], [5.97, 12.93, 33.26], [3.27, 12.66, 33.42], [2.54, 11.72, 33.23], [0.68, 0.51, 49.16], [0.82, 1.66, 48.91], [6.23, 3.69, 48.3], [0.93, 2.89, 48.66], [4.47, 2.82, 48.42], [0.3, 13.84, 48.35], [4.28, 1.65, 48.11], [4.01, 0.53, 47.71], [0.13, 14.18, 46.3], [0.88, 0.06, 45.92], [5.96, 5.42, 45.72], [1.68, 0.93, 45.59], [6.37, 3.44, 45.55], [1.33, 2.88, 45.34], [5.56, 2.59, 45.19], [4.78, 1.74, 44.8], [6.42, 13.06, 43.37], [6.51, 14.2, 42.96], [4.81, 1.4, 42.78], [6.58, 0.37, 42.59], [5.41, 5.38, 42.56], [1.31, 1.4, 42.36], [5.34, 4.2, 42.19], [5.26, 3.06, 41.77], [1.3, 1.7, 40.36], [6.73, 12.58, 39.97], [4.83, 2.9, 39.79], [0.51, 13.44, 39.62], [5.19, 0.94, 39.54], [0.16, 0.4, 39.37], [4.39, 0.08, 39.19], [5.98, 4.2, 38.8], [0.45, 0.61, 37.33], [0.68, 1.7, 36.87], [6.04, 3.94, 36.81], [0.87, 2.84, 36.4], [4.37, 2.88, 36.57], [0.18, 13.88, 36.32], [4.18, 1.72, 36.24], [3.93, 0.59, 35.87], [0.12, 14.27, 34.27], [0.86, 0.17, 33.93], [5.93, 5.46, 33.28], [1.62, 1.1, 33.61], [6.24, 3.52, 33.72], [1.0, 2.93, 34.28], [5.43, 2.67, 33.38], [4.66, 1.83, 32.95], [3.01, 5.51, 49.16], [3.15, 6.66, 48.91], [1.55, 8.69, 48.3], [3.27, 7.89, 48.66], [6.81, 7.82, 48.42], [2.63, 3.83, 48.35], [6.62, 6.65, 48.11], [6.34, 5.54, 47.71], [2.47, 4.18, 46.3], [3.22, 5.06, 45.92], [1.28, 10.42, 45.72], [4.02, 5.93, 45.59], [1.7, 8.44, 45.55], [3.67, 7.88, 45.34], [0.88, 7.59, 45.19], [0.11, 6.74, 44.8], [1.74, 3.06, 43.37], [1.84, 4.2, 42.96], [0.14, 6.4, 42.78], [1.9, 5.37, 42.59], [0.73, 10.38, 42.56], [3.65, 6.4, 42.36], [0.66, 9.21, 42.19], [0.58, 8.06, 41.77], [3.64, 6.7, 40.36], [2.06, 2.58, 39.97], [0.16, 7.9, 39.79], [2.85, 3.44, 39.62], [0.51, 5.94, 39.54], [2.49, 5.4, 39.37], [6.73, 5.08, 39.19], [1.31, 9.2, 38.8], [2.85, 5.6, 37.39], [3.04, 6.73, 36.96], [1.35, 8.84, 36.85], [3.17, 7.89, 36.59], [6.66, 7.93, 36.44], [2.66, 3.94, 36.42], [6.54, 6.72, 36.18], [6.39, 5.56, 35.85], [2.49, 4.2, 34.36], [3.21, 5.11, 33.99], [1.27, 10.52, 34.06], [4.0, 5.98, 33.69], [1.82, 8.72, 33.37], [3.64, 7.87, 33.3], [0.92, 7.86, 33.38], [7.0, 7.11, 33.3]], "relaxed_positions_A": [[3.19, 2.06, 6.88], [6.69, 1.68, 6.89], [3.08, 4.42, 6.86], [6.58, 6.83, 6.86], [5.38, 4.18, 6.84], [1.88, 7.06, 6.84], [3.0, 0.57, 7.47], [6.5, 3.17, 7.47], [0.81, 4.18, 7.51], [4.32, 7.07, 7.51], [2.75, 0.82, 9.11], [6.26, 2.93, 9.12], [3.13, 4.63, 9.11], [6.64, 6.61, 9.11], [0.79, 4.69, 9.99], [4.3, 6.56, 9.99], [4.02, 2.74, 10.24], [0.52, 1.01, 10.24], [1.76, 2.82, 11.12], [5.26, 0.93, 11.12], [2.02, 6.49, 11.19], [5.53, 4.76, 11.19], [4.12, 3.22, 12.7], [0.61, 0.53, 12.7], [1.83, 6.92, 12.75], [5.33, 4.34, 12.75], [6.6, 3.47, 13.33], [3.09, 0.28, 13.33], [1.92, 2.6, 13.55], [5.43, 1.15, 13.55], [1.59, 5.65, 13.71], [5.09, 5.61, 13.71], [0.29, 1.86, 15.34], [3.79, 1.89, 15.34], [6.96, 4.91, 15.5], [3.46, 6.35, 15.5], [2.29, 4.03, 15.72], [5.79, 7.22, 15.72], [0.05, 0.58, 16.29], [3.55, 3.17, 16.29], [4.77, 4.28, 16.34], [1.26, 6.97, 16.34], [6.86, 0.99, 17.87], [3.36, 2.76, 17.87], [0.12, 4.7, 17.93], [3.62, 6.55, 17.93], [4.86, 4.69, 18.82], [1.36, 6.57, 18.82], [1.06, 2.82, 19.02], [4.57, 0.94, 19.02], [5.81, 2.8, 19.91], [2.3, 0.95, 19.91], [6.07, 6.51, 19.97], [2.57, 4.74, 19.97], [1.16, 3.22, 21.5], [4.66, 0.53, 21.5], [5.88, 6.92, 21.55], [2.37, 4.34, 21.55], [3.64, 3.47, 22.12], [0.13, 0.28, 22.12], [5.97, 2.6, 22.34], [2.47, 1.15, 22.34], [5.64, 5.65, 22.5], [2.13, 5.61, 22.5], [4.34, 1.86, 24.13], [0.83, 1.89, 24.13], [4.0, 4.91, 24.29], [0.5, 6.35, 24.29], [6.34, 4.03, 24.51], [2.83, 7.22, 24.51], [4.1, 0.58, 25.09], [0.59, 3.17, 25.09], [1.8, 4.28, 25.14], [5.31, 6.97, 25.14], [3.92, 1.04, 26.64], [0.38, 2.78, 26.66], [4.15, 4.68, 26.74], [0.68, 6.54, 26.74], [1.91, 4.72, 27.66], [5.42, 6.49, 27.58], [5.12, 2.79, 27.83], [1.59, 0.94, 27.76], [2.8, 2.81, 28.71], [6.34, 0.89, 28.68], [3.28, 6.68, 28.8], [6.67, 4.63, 28.85], [5.14, 3.12, 30.27], [1.66, 0.37, 30.3], [2.89, 6.79, 30.41], [6.41, 4.17, 30.42], [0.53, 3.12, 31.0], [4.19, 0.05, 30.72], [2.87, 2.89, 31.01], [6.37, 0.76, 30.95], [2.66, 5.27, 30.9], [6.11, 5.5, 31.27], [3.19, 9.56, 6.88], [6.69, 9.19, 6.89], [3.08, 11.92, 6.86], [6.58, 14.33, 6.86], [5.38, 11.69, 6.84], [1.88, 14.56, 6.84], [3.0, 8.07, 7.47], [6.5, 10.67, 7.47], [0.81, 11.68, 7.51], [4.32, 14.57, 7.51], [2.75, 8.32, 9.11], [6.26, 10.43, 9.12], [3.13, 12.14, 9.11], [6.64, 14.11, 9.11], [0.79, 12.2, 9.99], [4.3, 14.06, 9.99], [4.02, 10.24, 10.24], [0.52, 8.51, 10.24], [1.76, 10.32, 11.12], [5.26, 8.43, 11.12], [2.02, 13.99, 11.19], [5.53, 12.26, 11.19], [4.12, 10.72, 12.7], [0.61, 8.03, 12.7], [1.83, 14.42, 12.75], [5.33, 11.84, 12.75], [6.6, 10.97, 13.33], [3.09, 7.78, 13.33], [1.92, 10.1, 13.55], [5.43, 8.66, 13.55], [1.59, 13.15, 13.71], [5.09, 13.11, 13.71], [0.29, 9.36, 15.34], [3.79, 9.4, 15.34], [6.96, 12.41, 15.5], [3.46, 13.85, 15.5], [2.29, 11.53, 15.72], [5.79, 14.72, 15.72], [0.05, 8.09, 16.29], [3.55, 10.67, 16.29], [4.77, 11.78, 16.34], [1.26, 14.47, 16.34], [6.86, 8.5, 17.87], [3.36, 10.26, 17.87], [0.12, 12.2, 17.93], [3.62, 14.05, 17.93], [4.86, 12.19, 18.82], [1.36, 14.07, 18.82], [1.06, 10.32, 19.02], [4.57, 8.44, 19.02], [5.81, 10.3, 19.91], [2.3, 8.45, 19.91], [6.07, 14.01, 19.97], [2.57, 12.25, 19.97], [1.16, 10.72, 21.5], [4.66, 8.03, 21.5], [5.88, 14.42, 21.55], [2.37, 11.84, 21.55], [3.64, 10.97, 22.12], [0.13, 7.78, 22.12], [5.97, 10.1, 22.34], [2.47, 8.66, 22.34], [5.64, 13.15, 22.5], [2.13, 13.11, 22.5], [4.34, 9.36, 24.13], [0.83, 9.4, 24.13], [4.0, 12.41, 24.29], [0.5, 13.85, 24.29], [6.34, 11.53, 24.51], [2.83, 14.72, 24.51], [4.1, 8.09, 25.09], [0.59, 10.67, 25.09], [1.8, 11.78, 25.14], [5.31, 14.47, 25.14], [3.91, 8.49, 26.66], [0.38, 10.24, 26.67], [4.17, 12.15, 26.73], [0.62, 14.02, 26.72], [1.88, 12.22, 27.68], [5.38, 14.01, 27.58], [5.11, 10.3, 27.84], [1.64, 8.42, 27.85], [2.83, 10.26, 28.68], [6.29, 8.37, 28.72], [3.08, 14.19, 28.48], [6.57, 12.16, 28.88], [5.12, 10.67, 30.44], [1.58, 7.8, 30.32], [2.89, 14.28, 30.13], [6.43, 11.69, 30.46], [0.53, 10.57, 30.89], [3.97, 7.75, 31.27], [2.82, 10.45, 31.02], [6.39, 8.3, 30.98], [2.58, 12.74, 30.47], [6.35, 13.03, 31.38], [5.36, 10.5, 49.18], [5.5, 11.65, 48.93], [3.9, 13.68, 48.32], [5.61, 12.88, 48.68], [2.14, 12.81, 48.44], [4.98, 8.82, 48.37], [1.95, 11.64, 48.13], [1.68, 10.52, 47.73], [4.82, 9.16, 46.32], [5.57, 10.05, 45.94], [3.63, 0.41, 45.74], [6.36, 10.92, 45.61], [4.05, 13.43, 45.57], [6.01, 12.87, 45.36], [3.23, 12.58, 45.21], [2.45, 11.73, 44.82], [4.09, 8.05, 43.39], [4.18, 9.19, 42.98], [2.49, 11.39, 42.8], [4.25, 10.36, 42.61], [3.08, 0.36, 42.58], [5.99, 11.39, 42.38], [3.01, 14.2, 42.21], [2.93, 13.05, 41.79], [5.99, 11.69, 40.38], [4.4, 7.57, 39.99], [2.5, 12.89, 39.81], [5.2, 8.43, 39.64], [2.86, 10.93, 39.56], [4.84, 10.39, 39.39], [2.06, 10.07, 39.21], [3.65, 14.19, 38.82], [5.12, 10.58, 37.36], [5.35, 11.72, 36.99], [3.72, 13.88, 36.81], [5.51, 12.9, 36.67], [1.97, 12.97, 36.56], [4.88, 8.89, 36.3], [1.81, 11.76, 36.34], [1.6, 10.61, 36.05], [4.75, 9.24, 34.23], [5.54, 10.15, 33.99], [3.6, 0.45, 33.86], [6.36, 11.04, 33.81], [4.09, 13.58, 33.63], [5.98, 12.94, 33.27], [3.27, 12.66, 33.47], [2.53, 11.73, 33.27], [0.68, 0.5, 49.18], [0.82, 1.65, 48.93], [6.23, 3.68, 48.32], [0.94, 2.88, 48.68], [4.48, 2.81, 48.44], [0.3, 13.82, 48.37], [4.29, 1.64, 48.13], [4.01, 0.52, 47.73], [0.14, 14.17, 46.32], [0.89, 0.04, 45.94], [5.96, 5.41, 45.74], [1.69, 0.92, 45.61], [6.38, 3.43, 45.57], [1.34, 2.87, 45.36], [5.57, 2.58, 45.21], [4.79, 1.73, 44.82], [6.42, 13.05, 43.39], [6.52, 14.19, 42.98], [4.82, 1.39, 42.8], [6.58, 0.36, 42.61], [5.41, 5.36, 42.58], [1.32, 1.39, 42.38], [5.35, 4.19, 42.21], [5.26, 3.04, 41.79], [1.31, 1.69, 40.38], [6.74, 12.57, 39.99], [4.84, 2.89, 39.81], [0.52, 13.43, 39.64], [5.2, 0.93, 39.56], [0.17, 0.39, 39.39], [4.4, 0.07, 39.21], [5.99, 4.19, 38.82], [0.46, 0.61, 37.36], [0.69, 1.71, 36.9], [6.04, 3.93, 36.8], [0.87, 2.85, 36.45], [4.35, 2.89, 36.62], [0.18, 13.89, 36.34], [4.17, 1.72, 36.27], [3.92, 0.6, 35.88], [0.1, 14.29, 34.3], [0.85, 0.19, 33.96], [5.93, 5.48, 33.25], [1.62, 1.11, 33.65], [6.23, 3.55, 33.8], [1.02, 2.97, 34.23], [5.43, 2.69, 33.43], [4.67, 1.85, 32.99], [3.02, 5.5, 49.18], [3.16, 6.65, 48.93], [1.56, 8.68, 48.32], [3.28, 7.88, 48.68], [6.82, 7.81, 48.44], [2.64, 3.82, 48.37], [6.62, 6.64, 48.13], [6.35, 5.52, 47.73], [2.48, 4.16, 46.32], [3.23, 5.05, 45.94], [1.29, 10.41, 45.74], [4.03, 5.92, 45.61], [1.71, 8.43, 45.57], [3.68, 7.87, 45.36], [0.89, 7.58, 45.21], [0.11, 6.73, 44.82], [1.75, 3.05, 43.39], [1.84, 4.19, 42.98], [0.15, 6.39, 42.8], [1.91, 5.36, 42.61], [0.74, 10.37, 42.58], [3.65, 6.39, 42.38], [0.67, 9.19, 42.21], [0.59, 8.05, 41.79], [3.65, 6.69, 40.38], [2.06, 2.56, 39.99], [0.16, 7.89, 39.81], [2.86, 3.43, 39.64], [0.52, 5.93, 39.56], [2.5, 5.39, 39.39], [6.74, 5.07, 39.21], [1.32, 9.19, 38.82], [2.86, 5.6, 37.41], [3.03, 6.74, 36.99], [1.33, 8.84, 36.85], [3.15, 7.9, 36.62], [6.63, 7.95, 36.49], [2.64, 3.94, 36.44], [6.54, 6.73, 36.23], [6.41, 5.58, 35.92], [2.5, 4.21, 34.4], [3.22, 5.12, 34.03], [1.28, 10.52, 34.08], [4.02, 6.0, 33.74], [1.84, 8.71, 33.43], [3.65, 7.88, 33.28], [0.92, 7.86, 33.44], [7.0, 7.11, 33.34]], "largest_force_eV_per_A": 0.216}, "run_times": ["structure search with the learned potential PET-MAD and D3 (336 atoms): 2,112 s on 16 vCPUs (AMD EPYC).", "r²SCAN+rVV10 potentials and edges of a bulk crystal in our DFT code, 2 runs (16 to 32 atoms): 10 to 19 s each on 16 vCPUs (AMD EPYC, Intel Xeon).", "HSE06 band edges of a bulk crystal in our DFT code (32 atoms): 12 s on 60 vCPUs (AMD EPYC).", "HSE06 band edges of a bulk crystal in our DFT code (16 atoms): 15 s on 16 vCPUs (AMD EPYC).", "r²SCAN+rVV10 relaxation of a slab in our DFT code, 3 runs (144 to 336 atoms): 81 to 2,754 s each on 16 vCPUs (AMD EPYC, Intel Xeon).", "r²SCAN+rVV10 single point of a slab in our DFT code (336 atoms): 633 s on 60 vCPUs (Intel Xeon).", "r²SCAN+rVV10 single point of a slab in our DFT code, 2 runs (144 to 192 atoms): 77 to 216 s each on 16 vCPUs (AMD EPYC, Intel Xeon)."]}